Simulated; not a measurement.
{"property": "segregation of a dopant, solute or vacancy to a planar fault", "host": "AlN", "host_structure": "zinc-blende", "fault": "intrinsic stacking fault on (1 1 1)", "guest": "O on a site of N, at a charge of +1", "series": ["Guests on sites of N at the intrinsic stacking fault on (1 1 1) in zinc-blende AlN"], "definition": "A segregation energy is that of the cell with the guest at a site, less that with it at the reference, 12.9 Å from the fault's middle. A negative one means that the fault binds the guest. The cell has a uniform background of opposite charge, and no free carriers. The record is for this charge alone, which needn't be the stable one. The fault is polar: in r²SCAN an electron's potential energy steps by +0.516 eV across it, as the height rises towards the cation face. So a positive guest lies 0.516 eV higher anywhere below the fault, until free carriers screen the step. Its energies are shifted to count from the crystal on the other side, with the repeated cell's own field taken out. Every method takes r²SCAN's step, so they agree more than they otherwise would. ", "method": "r²SCAN in VASP 6.6.1, with plane waves and PAW, in a fixed periodic cell of 264 sites, in which the faults lie 28 Å apart and the guest 10.7 Å from its images. The learned potential PET-MAD, which knows no charge, relaxed 24 starts, with the guest or its neighbours pushed off each site. r²SCAN relaxed every atom, from each ideal site, shaken and without symmetry. It took the PAW files N, Al and O, and our own optimiser moved the atoms. Any Bader charges are critic2's, on VASP's grid, and any moments are within the PAW spheres. The plane waves had a cutoff of 500 eV, with Gaussian smearing of 0.01 eV, and energies are taken to zero width. The k-mesh was 2×2×1, shifted off Γ. Each final structure was run with and without spin, unless it had closed shells and a gap of over 0.4 eV, and the lower state kept. HSE06 and PBEsol repeated the main sites as single points on r²SCAN's structures, at 500 and 500 eV. The structures were scaled by 1.002 for PBEsol, which brings the pure host to that functional's own volume. HSE06 began from r²SCAN's spin, at the one k-point (¼, ¼, ¼) and with a coarser grid for the orbitals, and its energies add r²SCAN's change from those to its own mesh and grid. There is no spin–orbit coupling, and no vibration or temperature. Neighbours are listed out to 2.31 Å, or to 1.22 times the nearest one's distance if that is more. The clean fault's and the perfect crystal's values are from smaller cells, with their own meshes and cutoffs. VASP's warning BRMIX is harmless where it comes from starting a charged cell with neutral atoms' densities.", "known_errors": "No segregation energy has been checked against a measurement. Wider or longer cells moved ten guests' energies by 0.003 eV (3%) on average, and at most by 0.019. A search with about three times the starts, and harder shakes, changed one of 32 cases drawn at random by over 0.01 eV: an interstitial H, by 0.08. None of those guests had a lone pair. Any checks and tests that are quoted were made in another program, our DFT code, on like cells. On 33 cases in semiconductors, the two programs' segregation energies differed on average by 0.005 eV (2%) in r²SCAN and 0.004 (2%) in HSE06, and at most by 0.04 of 1.5 eV.", "segregation_energy_on_the_site_nearest_the_fault's_middle_eV": {"r2SCAN": 0.318, "HSE06": 0.318, "PBEsol": 0.315}, "agreement": "The methods agree on the sign. They span 0.003, or 1% of their mean size.", "lowest_site_near_the_fault": {"height_ang": 4.71, "segregation_energy_eV": {"r2SCAN": -0.003, "HSE06": -0.004, "PBEsol": 0.004}}, "sites": [{"height_ang": -0.31, "segregation_energy_eV": {"r2SCAN": 0.318, "HSE06": 0.318, "PBEsol": 0.315}, "r2SCAN": {"without_the_guest": {"stacking": "hexagonal", "neighbours_ang": "4 Al at 1.886"}, "neighbours_ang": "1 Al at 1.943, 3 Al at 1.955", "move_off_the_site_ang": 0.01, "bader_charge_e": -1.7, "gap_on_a_mesh_that_misses_the_band_edges_eV": 4.15}}, {"height_ang": 2.19, "segregation_energy_eV": {"r2SCAN": 0.069, "HSE06": 0.069, "PBEsol": 0.075}, "r2SCAN": {"without_the_guest": {"stacking": "hexagonal", "neighbours_ang": "4 Al at 1.887"}, "neighbours_ang": "4 Al at 1.954", "move_off_the_site_ang": 0.01, "bader_charge_e": -1.7, "gap_on_a_mesh_that_misses_the_band_edges_eV": 4.24}}, {"height_ang": -2.82, "segregation_energy_eV": {"r2SCAN": 0.499}, "r2SCAN": {"without_the_guest": {"stacking": "cubic", "neighbours_ang": "4 Al at 1.891"}, "neighbours_ang": "3 Al at 1.956, 1 Al at 1.963", "move_off_the_site_ang": 0.01, "bader_charge_e": -1.7, "gap_on_a_mesh_that_misses_the_band_edges_eV": 3.94}}, {"height_ang": 4.71, "segregation_energy_eV": {"r2SCAN": -0.003, "HSE06": -0.004, "PBEsol": 0.004}, "r2SCAN": {"without_the_guest": {"stacking": "cubic", "neighbours_ang": "3 Al at 1.890, 1 Al at 1.895"}, "neighbours_ang": "3 Al at 1.954, 1 Al at 1.975", "move_off_the_site_ang": 0.01, "bader_charge_e": -1.7, "gap_on_a_mesh_that_misses_the_band_edges_eV": 4.22}}, {"height_ang": 12.27, "segregation_energy_eV": {"r2SCAN": 0.002}, "r2SCAN": {"without_the_guest": {"stacking": "cubic", "neighbours_ang": "4 Al at 1.891"}, "neighbours_ang": "3 Al at 1.955, 1 Al at 1.968", "move_off_the_site_ang": 0.01, "bader_charge_e": -1.7, "gap_on_a_mesh_that_misses_the_band_edges_eV": 3.91}}, {"height_ang": -12.9, "role": "the reference", "stands_at_eV": 0.516, "r2SCAN": {"without_the_guest": {"stacking": "cubic", "neighbours_ang": "4 Al at 1.891"}, "neighbours_ang": "3 Al at 1.955, 1 Al at 1.967", "move_off_the_site_ang": 0.0, "bader_charge_e": -1.7, "gap_on_a_mesh_that_misses_the_band_edges_eV": 3.8}}], "clean_fault_r2SCAN": {"energy_mJ_per_m2": -166, "expansion_along_the_normal_ang": -0.045, "volume_for_each_site_ang3": 10.4}, "perfect_crystal_r2SCAN": {"space_group": "F-43m (216)", "unstrained_cell_to_which_the_indices_refer": {"a_ang": 4.368, "b_ang": 4.368, "c_ang": 4.368, "alpha": 90.0, "beta": 90.0, "gamma": 90.0}, "bulk_modulus_at_fixed_shape_and_sites_GPa": 212, "unstrained_gap_on_its_own_denser_mesh_eV": 3.94}, "structures_r2SCAN": {"about": "The atoms are those nearest the guest, in Å from it, with z along the fault's normal.", "cell_ang": [[9.265, -5.349, 0.0], [0.0, 10.698, 0.0], [0.0, 0.0, 27.693]], "at_a_height_of_-0.31_ang": ["O 0.000 0.000 0.000", "Al 0.000 0.001 -1.943", "Al 0.000 -1.844 0.648", "Al 1.598 0.923 0.649", "Al -1.598 0.923 0.649", "N 0.001 -1.777 -2.479", "N 1.540 0.889 -2.480", "N -1.539 0.889 -2.480", "N 1.531 0.885 2.500", "N 0.000 -1.768 2.500", "N -1.532 0.885 2.500", "N 3.073 -0.006 0.007", "N -1.542 -2.658 0.007", "N 1.542 -2.658 0.007", "N -3.073 -0.006 0.007", "N 1.531 2.665 0.008", "N -1.531 2.665 0.007", "Al 0.000 0.001 3.159"], "at_the_reference": ["O 0.000 0.000 0.000", "Al 1.596 -0.922 0.648", "Al -1.598 -0.922 0.648", "Al -0.001 1.845 0.648", "Al 0.000 0.000 -1.967", "N 1.532 -0.884 2.506", "N -1.534 -0.884 2.506", "N -0.001 1.770 2.506", "N 1.538 0.889 -2.505", "N 0.000 -1.777 -2.505", "N -1.539 0.889 -2.505", "N 3.072 0.004 -0.006", "N 1.532 -2.662 -0.006", "N 1.539 2.659 -0.006", "N -1.534 -2.662 -0.006", "N -3.073 0.004 -0.006", "N -1.540 2.659 -0.006"]}, "run_times": ["r²SCAN relaxation of the perfect crystal, in VASP (2 atoms): 113 s on 16 vCPUs (Intel Xeon).", "r²SCAN relaxation of a fault, with single points of it and of the perfect crystal, in VASP, 2 runs (22 to 40 atoms): 637 to 1,898 s each on 32 vCPUs (AMD EPYC, Intel Xeon).", "a search of a guest's sites and forms on the learned potential PET-MAD (264 atoms): 218 s on 16 vCPUs (AMD EPYC).", "r²SCAN runs of the wide cell without a guest, in VASP, 2 runs (264 atoms): 1,247 to 8,122 s each on 32 vCPUs (AMD EPYC).", "r²SCAN relaxation and single point of a guest at one site, in VASP, 6 runs (264 atoms): 4,620 to 8,990 s each on 32 vCPUs (AMD EPYC, Intel Xeon).", "HSE06 single points on r²SCAN's structures, in VASP, 4 runs (264 atoms): 2,960 to 3,923 s each on 32 vCPUs (AMD EPYC).", "PBEsol search for the perfect crystal's volume, in VASP (2 atoms): 26 s on 16 vCPUs (AMD EPYC).", "PBEsol single points on r²SCAN's structures, in VASP, 4 runs (264 atoms): 509 to 669 s each on 32 vCPUs (AMD EPYC, Intel Xeon)."]}